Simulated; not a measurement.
{"material": "Fm-3m Rb₂SnCl₆(111) on Fm-3m ThO₂(111)", "family": "junctions of semiconductors and insulators", "design": {"substrate": "ThO2", "film": "Rb2SnCl6", "fit": 1}, "method": "One abrupt interface between two stoichiometric slabs in vacuum, at 0 K, with the film strained to the substrate. Indices are on the axes of each space group's standard setting. Each crystal was relaxed beforehand in r²SCAN+rVV10 in VASP. The learned potential PET-MAD ranked its faces and endings, and with D3 chose the arrangement, and but for magnetic metals and some other magnets set the film's thinning and inner displacements and each slab's far face, which DFT holds as they are. r²SCAN+rVV10 in our DFT code (PAW, 480 eV, dipole correction) relaxed up to 6 Å on each side of the interface, and the same atoms of each slab alone, for up to three pairs of endings. The values are those of the pair with the highest work of separation less the cost of its two cuts, which is the potential's less what the bare slabs gain in DFT. Band edges are those of the unstrained bulk crystals in HSE06, plus any spin–orbit shift from r²SCAN in VASP, lined up by the atoms' potentials in each slab's middle, and followed to the interface along any field there.", "check_against_measurements": {"summary": "The valence offsets were compared with published measurements on 103 pairs, whatever face was measured, and the conduction offsets on 40, many of them derived from measured gaps. They were 0.91 and 0.93 eV off (root mean square). Half of the valence offsets were within 0.38 eV, but 19 missed by over 1 eV, and the worst by 3.9 eV. Sorted afterwards, those with a face that is said to be made neutral by a partly filled plane, or with a warning of a field, did no better than predicting no change, and those with a gap of over 6 eV were about 1.2 eV off. The work and the dipole are unchecked. About a fifth of the library was added after this comparison: most of its magnets, ordered alloys and semimetals, every crystal of over 24 atoms, and those with Pr, Nd or a noble gas.", "properties": {"valence offset": {"bar": "missed, with a mean error in a change of 0.92 eV, against a bar of 0.35 and 1.76 for predicting no change", "least_change_taken_as_resolved": "0.95 eV"}, "conduction offset": {"bar": "missed, with a mean error in a change of 0.70 eV, against a bar of 0.35 and 1.42 for predicting no change", "least_change_taken_as_resolved": "0.95 eV"}}}, "known_limit": "Our DFT code often warns that a k-mesh, which is shifted off Γ, lacks the crystal's symmetry. For 107 bulk crystals with that warning, the HSE06 gaps were within 0.1 eV of VASP's. Its effect on the slabs is untested.", "warnings": ["Nothing tests how far the two crystals would react in time, or whether this interface could be grown. Other faces, endings or oxygen contents can give very different values."], "substrate": {"formula": "ThO2", "space_group": "Fm-3m", "lattice_lengths_A": [5.59, 5.59, 5.59], "face": "(111)", "cells_in_the_ending": 1, "outer_planes_before_relaxing": "O, Th at 0.8 Å, O at 1.6 Å", "on_the_relaxed_bare_face": "each element's outermost atom lies at a depth of 0.0 Å for O and 0.8 Å for Th", "hse06_gap_eV": 6.03, "r2scan_rvv10_gap_without_spin_orbit_coupling_eV": 4.88, "spin_orbit_coupling_included": true, "bare_ionisation_energy_eV": 6.94, "bare_electron_affinity_eV": 0.91}, "film": {"formula": "Rb2SnCl6", "space_group": "Fm-3m", "lattice_lengths_A": [10.023, 10.023, 10.023], "face": "(111)", "cells_in_the_ending": 1, "outer_planes_before_relaxing": "RbCl₃, Sn at 1.4 Å, RbCl₃ at 2.9 Å", "on_the_relaxed_bare_face": "each element's outermost atom lies at a depth of 0.0 Å for Cl, 0.1 Å for Rb and 1.4 Å for Sn", "note": "The lattice lengths are the unstrained crystal's, and the bare levels the strained film's.", "hse06_gap_eV": 3.78, "r2scan_rvv10_gap_without_spin_orbit_coupling_eV": 2.93, "spin_orbit_coupling_included": true, "bare_ionisation_energy_eV": 7.64, "bare_electron_affinity_eV": 3.86}, "fit": "1 cell of Rb₂SnCl₆(111) on 3 of ThO₂(111), with [1-10] along [1-21], in 40.6 Å² and 90 atoms; the film is strained by −3.4% and −3.4% in the plane and +2.0% along its normal", "values": {"valence_offset_eV": -1.29, "conduction_offset_eV": -3.54, "work_of_separation_J_per_m2": 0.44, "shortest_distance_across_A": 2.75, "interface_dipole_eV": -0.59, "alignment": "staggered (type II), with the lower conduction edge in Rb₂SnCl₆ and the higher valence edge in ThO₂"}, "standard_errors": {}, "definitions": {"valence_offset_eV": "The film's valence edge less the substrate's.", "conduction_offset_eV": "The film's conduction edge less the substrate's.", "work_of_separation_J_per_m2": "The energy to part the interface into two relaxed slabs, with the film still strained.", "shortest_distance_across_A": "The shortest distance between an atom of the substrate and one of the film.", "interface_dipole_eV": "How far joining raises the film's levels against the substrate's, from where a common vacuum level puts them."}, "search": ["the learned potential PET-MAD, with D3's dispersion, relaxed 32 placings, and has a work of separation of 0.47 J/m² for this one", "ThO₂ ends, before relaxing and in one cell of its face, in O, Th at 0.8 Å, O at 1.6 Å", "Rb₂SnCl₆ ends, before relaxing and in one cell of its face, in RbCl₃, Sn at 1.4 Å, RbCl₃ at 2.9 Å"], "other_endings": [], "bonding": "shortest distance across 2.75 Å (Rb–O, the film's atom first); contacts within 1.17 times their covalent radii and 0.7 Å of both atoms' shortest: Rb–O 2.5 per nm² at 2.75 Å, Cl–Th 7.4 per nm² at 3.50 Å", "structure": {"cell_A": [[0.0, 6.846, 0.0], [-5.929, -3.423, 0.0], [0.0, 0.0, 53.76]], "symbols": "O Th O O Th O O Th O O Th O O Th O O Th O O Th O O Th O O Th O O Th O O Th O O Th O O Th O O Th O O Th O O Th O O Th O O Th O Rb Cl Cl Cl Sn Cl Cl Cl Rb Rb Cl Cl Cl Sn Cl Cl Cl Rb Rb Cl Cl Cl Sn Cl Cl Cl Rb Rb Cl Cl Cl Sn Cl Cl Cl Rb", "substrate_atoms": 54, "positions_from_the_learned_potential_A": [[-3.96, 0.0, 6.52], [-1.98, 1.14, 7.25], [-3.95, 2.28, 8.1], [-1.98, 1.14, 9.61], [-3.95, 2.28, 10.42], [-3.95, -0.0, 11.24], [-3.95, 2.28, 12.85], [-3.95, -0.0, 13.66], [-1.98, 1.14, 14.47], [-3.95, -0.0, 16.08], [-1.98, 1.14, 16.89], [-3.95, 2.28, 17.69], [-1.97, 1.14, 19.31], [-3.95, 2.28, 20.13], [-3.97, -0.01, 20.93], [-3.9, 2.26, 22.46], [-3.96, -0.01, 23.31], [-1.97, 1.14, 24.13], [-0.0, 0.0, 6.52], [-3.96, -2.28, 7.25], [-0.0, 2.28, 8.1], [-3.95, 4.56, 9.61], [-0.0, 2.28, 10.42], [-5.93, 3.42, 11.24], [-5.93, -1.14, 12.85], [-5.93, 3.42, 13.66], [-3.95, 4.56, 14.47], [-5.93, 3.42, 16.08], [-3.95, 4.56, 16.89], [-5.93, -1.14, 17.69], [-3.95, 4.56, 19.3], [-5.93, -1.14, 20.13], [-5.91, 3.41, 20.93], [-0.03, 2.25, 22.46], [-5.91, 3.41, 23.31], [-3.95, 4.56, 23.93], [-1.98, 3.42, 6.52], [-0.0, 4.56, 7.25], [-1.98, -1.14, 8.1], [-5.93, 1.14, 9.61], [-1.98, -1.14, 10.42], [-1.98, 3.42, 11.24], [-1.98, 5.7, 12.85], [-1.98, 3.42, 13.66], [-5.93, 1.14, 14.47], [-1.98, 3.42, 16.08], [-5.93, 1.14, 16.89], [-1.98, 5.7, 17.69], [-5.93, 1.14, 19.3], [-1.97, 5.7, 20.13], [-1.97, 3.44, 20.94], [-1.98, -1.09, 22.46], [-1.97, 3.43, 23.31], [-5.93, 1.14, 23.89], [-3.95, -2.27, 47.14], [-0.99, -0.55, 47.23], [-0.99, 2.86, 47.24], [-3.94, 1.15, 47.24], [-5.93, 1.15, 45.84], [-4.94, -0.55, 44.38], [-4.94, 2.85, 44.38], [-1.96, 4.57, 44.38], [-1.97, 1.15, 44.26], [-5.93, 1.15, 41.4], [-2.95, 2.86, 41.33], [-2.96, -0.55, 41.33], [-0.0, 1.15, 41.33], [-1.97, 1.15, 39.9], [-0.99, -0.55, 38.47], [-0.98, 2.85, 38.47], [-3.94, 1.15, 38.47], [-3.95, -2.27, 38.4], [-1.97, 1.15, 35.49], [-4.93, -0.56, 35.42], [-4.94, 2.87, 35.42], [-1.98, 4.57, 35.42], [-3.95, -2.27, 34.0], [-2.97, 2.87, 32.57], [-2.96, -0.57, 32.57], [-5.92, -2.27, 32.56], [-5.93, 1.15, 32.5], [-3.95, -2.28, 29.75], [-1.03, 6.23, 29.49], [-0.92, 2.85, 29.48], [-3.97, 1.21, 29.49], [-5.92, 1.14, 28.02], [-4.82, -0.54, 26.59], [-5.02, 2.94, 26.59], [-2.01, 4.45, 26.59], [-1.97, 1.14, 26.94]], "relaxed_positions_A": [[-3.96, 0.0, 6.52], [-1.98, 1.14, 7.25], [-3.95, 2.28, 8.1], [-1.98, 1.14, 9.61], [-3.95, 2.28, 10.42], [-3.95, 0.0, 11.24], [-3.95, 2.28, 12.85], [-3.95, 0.0, 13.66], [-1.98, 1.14, 14.47], [-3.95, 0.0, 16.08], [-1.98, 1.14, 16.89], [-3.95, 2.28, 17.69], [-1.98, 1.14, 19.32], [-3.95, 2.28, 20.12], [-3.97, -0.0, 20.94], [-3.92, 2.27, 22.49], [-3.97, -0.01, 23.31], [-1.98, 1.14, 24.18], [-0.0, 0.0, 6.52], [-3.96, -2.28, 7.25], [-0.0, 2.28, 8.1], [-3.95, 4.56, 9.61], [-0.0, 2.28, 10.42], [-5.93, 3.42, 11.24], [-5.93, -1.14, 12.85], [-5.93, 3.42, 13.66], [-3.95, 4.56, 14.47], [-5.93, 3.42, 16.08], [-3.95, 4.56, 16.89], [-5.93, -1.14, 17.69], [-3.95, 4.56, 19.31], [-5.93, -1.14, 20.12], [-5.92, 3.41, 20.94], [-0.03, 2.26, 22.49], [-5.91, 3.41, 23.31], [-3.95, 4.56, 24.02], [-1.98, 3.42, 6.52], [-0.0, 4.56, 7.25], [-1.98, -1.14, 8.1], [-5.93, 1.14, 9.61], [-1.98, -1.14, 10.42], [-1.98, 3.42, 11.24], [-1.98, 5.7, 12.85], [-1.98, 3.42, 13.66], [-5.93, 1.14, 14.47], [-1.98, 3.42, 16.08], [-5.93, 1.14, 16.89], [-1.98, 5.7, 17.69], [-5.93, 1.14, 19.31], [-1.98, 5.71, 20.12], [-1.97, 3.44, 20.94], [-1.98, -1.11, 22.49], [-1.97, 3.44, 23.31], [-5.93, 1.14, 23.96], [-3.95, -2.27, 47.11], [-0.99, -0.55, 47.2], [-0.99, 2.85, 47.21], [-3.94, 1.15, 47.21], [-5.93, 1.15, 45.81], [-4.94, -0.55, 44.35], [-4.94, 2.85, 44.35], [-1.96, 4.57, 44.35], [-1.97, 1.15, 44.23], [-5.93, 1.15, 41.37], [-2.96, 2.85, 41.3], [-2.96, -0.56, 41.3], [-0.01, 1.14, 41.3], [-1.97, 1.15, 39.87], [-0.99, -0.56, 38.44], [-0.98, 2.85, 38.44], [-3.94, 1.15, 38.44], [-3.95, -2.28, 38.37], [-1.97, 1.15, 35.47], [-4.93, -0.57, 35.4], [-4.94, 2.87, 35.4], [-1.98, 4.56, 35.4], [-3.95, -2.28, 33.97], [-2.97, 2.86, 32.54], [-2.96, -0.57, 32.54], [-5.92, -2.27, 32.54], [-5.93, 1.15, 32.47], [-3.95, -2.28, 29.62], [-1.01, 6.23, 29.51], [-0.93, 2.86, 29.52], [-3.98, 1.19, 29.52], [-5.93, 1.14, 28.02], [-4.87, -0.56, 26.65], [-4.98, 2.91, 26.65], [-2.0, 4.5, 26.65], [-1.97, 1.14, 26.92]], "largest_force_eV_per_A": 0.015}, "run_times": ["structure search with the learned potential PET-MAD and D3 (90 atoms): 200 s on 16 vCPUs (AMD EPYC).", "r²SCAN+rVV10 potentials and edges of a bulk crystal in our DFT code, 2 runs (3 to 9 atoms): 4 to 10 s each on 16 vCPUs (AMD EPYC).", "HSE06 band edges of a bulk crystal in our DFT code, 2 runs (3 to 9 atoms): 6 to 7 s each on 16 vCPUs (AMD EPYC).", "r²SCAN+rVV10 relaxation of a slab in our DFT code, 3 runs (36 to 90 atoms): 83 to 413 s each on 16 vCPUs (AMD EPYC, Intel Xeon).", "r²SCAN+rVV10 single point of a slab in our DFT code, 3 runs (36 to 90 atoms): 26 to 114 s each on 16 vCPUs (AMD EPYC)."]}